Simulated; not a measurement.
{"material": "F-43m CdSe(100) on P6₃cm GdInO₃(10-10)", "family": "junctions of semiconductors and insulators", "design": {"substrate": "GdInO3", "film": "CdSe F-43m", "fit": 1}, "method": "One abrupt interface between two stoichiometric slabs in vacuum, at 0 K, with the film strained to the substrate. Indices are on the axes of each space group's standard setting. Each crystal was relaxed beforehand in r²SCAN+rVV10 in VASP. The learned potential PET-MAD ranked its faces and endings, and with D3 chose the arrangement, and but for magnetic metals and some other magnets set the film's thinning and inner displacements and each slab's far face, which DFT holds as they are. r²SCAN+rVV10 in our DFT code (PAW, 480 eV, dipole correction) relaxed up to 6 Å on each side of the interface, and the same atoms of each slab alone, for up to three pairs of endings. The values are those of the pair with the highest work of separation less the cost of its two cuts, which is the potential's less what the bare slabs gain in DFT. Band edges are those of the unstrained bulk crystals in HSE06, plus any spin–orbit shift from r²SCAN in VASP, lined up by the atoms' potentials in each slab's middle, and followed to the interface along any field there.", "check_against_measurements": {"summary": "The valence offsets were compared with published measurements on 103 pairs, whatever face was measured, and the conduction offsets on 40, many of them derived from measured gaps. They were 0.91 and 0.93 eV off (root mean square). Half of the valence offsets were within 0.38 eV, but 19 missed by over 1 eV, and the worst by 3.9 eV. Sorted afterwards, those with a face that is said to be made neutral by a partly filled plane, or with a warning of a field, did no better than predicting no change, and those with a gap of over 6 eV were about 1.2 eV off. The work and the dipole are unchecked. About a fifth of the library was added after this comparison: most of its magnets, ordered alloys and semimetals, every crystal of over 24 atoms, and those with Pr, Nd or a noble gas.", "properties": {"valence offset": {"bar": "missed, with a mean error in a change of 0.92 eV, against a bar of 0.35 and 1.76 for predicting no change", "least_change_taken_as_resolved": "0.95 eV"}, "conduction offset": {"bar": "missed, with a mean error in a change of 0.70 eV, against a bar of 0.35 and 1.42 for predicting no change", "least_change_taken_as_resolved": "0.95 eV"}}}, "known_limit": "Where our DFT code holds a lanthanide's 4f shell in the core, it uses pslibrary's PAW files with an added f projector. That projector was set by agreement with VASP, so a repeat in VASP isn't wholly independent. Our DFT code often warns that a k-mesh, which is shifted off Γ, lacks the crystal's symmetry. For 107 bulk crystals with that warning, the HSE06 gaps were within 0.1 eV of VASP's. Its effect on the slabs is untested.", "warnings": ["The 4f electrons of Gd are held in the core, as for a trivalent atom, by pslibrary's PAW files with an added f projector that was set by agreement with VASP.", "Only those faces of GdInO₃ that have small cells were tried, so it may have one of lower energy.", "Nothing tests how far the two crystals would react in time, or whether this interface could be grown. Other faces, endings or oxygen contents can give very different values."], "caution": "Some of these results are doubtful; see the notes after them.", "substrate": {"formula": "GdInO3", "space_group": "P6_3cm", "lattice_lengths_A": [6.323, 6.323, 12.297], "face": "(10-10)", "cells_in_the_ending": 1, "outer_planes_before_relaxing": "Gd₂In₂O₄, O₂ at 0.3 Å, Gd₂In₂O₄ at 1.9 Å, O₂ at 2.1 Å", "on_the_relaxed_bare_face": "each element's outermost atom lies at a depth of 0.0 Å for O, 0.2 Å for In and 0.3 Å for Gd", "hse06_gap_eV": 3.54, "r2scan_rvv10_gap_without_spin_orbit_coupling_eV": 2.57, "spin_orbit_coupling_included": true, "bare_ionisation_energy_eV": 6.37, "bare_electron_affinity_eV": 2.83}, "film": {"formula": "CdSe", "space_group": "F-43m", "lattice_lengths_A": [6.111, 6.111, 6.111], "face": "(100)", "cells_in_the_ending": 2, "outer_planes_before_relaxing": "Cd, Se₂ at 1.5 Å", "on_the_relaxed_bare_face": "each element's outermost atom lies at a depth of 0.0 Å for Cd and 0.1 Å for Se", "note": "The lattice lengths are the unstrained crystal's, and the bare levels the strained film's.", "hse06_gap_eV": 1.39, "r2scan_rvv10_gap_without_spin_orbit_coupling_eV": 1.01, "spin_orbit_coupling_included": true, "bare_ionisation_energy_eV": 5.9, "bare_electron_affinity_eV": 4.51}, "fit": "4 cells of CdSe(100) on 1 of GdInO₃(10-10), with [010] along [1-210], in 77.8 Å² and 184 atoms; the film is strained by +3.5% and +0.6% in the plane and −3.0% along its normal", "values": {"valence_offset_eV": 1.4, "conduction_offset_eV": -0.75, "work_of_separation_J_per_m2": 1.07, "shortest_distance_across_A": 2.17, "interface_dipole_eV": 0.93, "alignment": "straddling (type I), with the lower conduction edge in CdSe and the higher valence edge in CdSe"}, "standard_errors": {"work_of_separation_J_per_m2": 0.02, "valence_offset_eV": 0.02, "conduction_offset_eV": 0.02, "interface_dipole_eV": 0.01, "shortest_distance_across_A": 0.03}, "definitions": {"valence_offset_eV": "The film's valence edge less the substrate's.", "conduction_offset_eV": "The film's conduction edge less the substrate's.", "work_of_separation_J_per_m2": "The energy to part the interface into two relaxed slabs, with the film still strained.", "shortest_distance_across_A": "The shortest distance between an atom of the substrate and one of the film.", "interface_dipole_eV": "How far joining raises the film's levels against the substrate's, from where a common vacuum level puts them.", "standard_errors": "Rough allowances for tied endings, a field in a slab, charge in r²SCAN's bands or a semimetal's gap on the k-mesh. They aren't statistical, and leave out the method's own error."}, "search": ["the learned potential PET-MAD, with D3's dispersion, relaxed 48 placings of 6 pairs of endings, and has a work of separation of 1.09 J/m² for this one", "GdInO₃ ends, before relaxing and in one cell of its face, in Gd₂In₂O₄, O₂ at 0.3 Å, Gd₂In₂O₄ at 1.9 Å, O₂ at 2.1 Å", "CdSe(100) is made neutral by a partly filled outer plane, and ends, before relaxing and in 2 cells of its face, in Cd, Se₂ at 1.5 Å", "the potential has no spin, and was given Y in place of Gd"], "other_endings": ["in the same DFT with GdInO₃ ending in Gd₂In₂O₆, Gd₂In₂O₄ at 1.8 Å, O₂ at 2.0 Å, which ranks 0.03 J/m² behind: valence offset +1.42 eV, conduction offset −0.73 eV, dipole +0.95 eV and work of separation 1.04 J/m², with a bare ionisation energy of 6.37 eV for GdInO₃ and Cd–O nearest across (its joined cell's furthest atom, of Cd, moved 1.29 Å; less sure, for a rearranged joined cell and a rearranged bare slab)", "in the same DFT with GdInO₃ ending in Gd₂In₂O₄, O₂ at 0.3 Å, Gd₂In₂O₆ at 2.0 Å, which ranks 0.03 J/m² behind: valence offset +1.44 eV, conduction offset −0.71 eV, dipole +0.94 eV and work of separation 1.03 J/m², with a bare ionisation energy of 6.39 eV for GdInO₃ and Cd–O nearest across (its joined cell's furthest atom, of Cd, moved 1.32 Å; less sure, for a rearranged joined cell and a rearranged bare slab)", "another pair of endings ties with the first, in this ranking or in the potential's alone, so its values could have come first"], "bonding": "shortest distance across 2.17 Å (Cd–O, the film's atom first); contacts within 1.17 times their covalent radii and 0.7 Å of both atoms' shortest: Cd–O 5.1 per nm² at 2.17–2.35 Å, Se–In 2.6 per nm² at 2.69–2.83 Å, Se–Gd 2.6 per nm² at 2.95–2.96 Å", "structure": {"cell_A": [[6.323, 0.0, 0.0], [0.0, 12.297, 0.0], [0.0, 0.0, 57.6]], "symbols": "Gd Gd In In O O O O O O O O Gd Gd O O In In O O O O In In Gd Gd O O O O Gd Gd In In O O O O O O O O Gd Gd O O In In O O O O In In Gd Gd O O O O Gd Gd In In O O O O O O O O Gd Gd O O In In O O O O In In Gd Gd O O O O Gd Gd In In O O O O O O O O Gd Gd O O In In O O O O In In Gd Gd O O O O Cd Se Se Cd Cd Se Se Cd Cd Se Se Cd Cd Se Se Cd Cd Se Se Cd Cd Se Se Cd Cd Se Se Cd Cd Se Se Cd Cd Se Se Cd Cd Se Se Cd Cd Se Se Cd Cd Se Se Cd Cd Se Se Cd Cd Se Se Cd Cd Se Se Cd Cd Se Se Cd", "substrate_atoms": 120, "positions_from_the_learned_potential_A": [[6.29, 0.13, 7.34], [0.04, 6.28, 7.34], [4.5, 9.04, 7.25], [1.83, 2.89, 7.25], [0.22, 8.54, 7.09], [6.11, 2.39, 7.09], [4.56, 11.05, 7.08], [1.76, 4.9, 7.08], [4.18, 7.03, 7.23], [2.15, 0.88, 7.23], [0.98, 11.14, 8.78], [5.35, 4.99, 8.78], [3.15, 11.88, 8.86], [3.17, 5.74, 8.85], [3.19, 9.4, 8.93], [3.13, 3.25, 8.93], [1.13, 9.02, 8.89], [5.19, 2.87, 8.89], [1.17, 6.9, 9.13], [5.15, 0.75, 9.13], [2.02, 0.76, 10.58], [4.3, 6.91, 10.58], [2.09, 2.85, 10.74], [4.24, 9.0, 10.74], [6.32, 5.7, 10.77], [6.32, 11.85, 10.77], [6.3, 3.18, 10.69], [0.02, 9.33, 10.69], [2.18, 4.95, 10.88], [4.14, 11.1, 10.89], [3.16, 0.02, 12.53], [3.16, 6.17, 12.53], [1.05, 8.99, 12.53], [5.27, 2.84, 12.53], [3.16, 8.61, 12.53], [3.16, 2.46, 12.53], [1.23, 11.08, 12.53], [5.09, 4.93, 12.53], [0.87, 6.91, 12.53], [5.45, 0.76, 12.53], [4.13, 11.08, 14.2], [2.2, 4.93, 14.2], [6.32, 11.86, 14.35], [6.32, 5.71, 14.35], [6.32, 9.32, 14.35], [6.32, 3.18, 14.35], [4.22, 8.99, 14.35], [2.11, 2.84, 14.35], [4.31, 6.91, 14.51], [2.02, 0.76, 14.51], [5.18, 0.76, 16.02], [1.15, 6.91, 16.02], [5.27, 2.84, 16.18], [1.05, 8.99, 16.18], [3.16, 5.71, 16.18], [3.16, 11.86, 16.18], [3.16, 3.18, 16.18], [3.16, 9.32, 16.18], [5.36, 4.93, 16.33], [0.97, 11.08, 16.33], [6.32, 0.02, 18.0], [6.32, 6.17, 18.0], [4.21, 8.99, 18.0], [2.11, 2.84, 18.0], [6.32, 8.61, 18.0], [6.32, 2.46, 18.0], [4.39, 11.08, 18.0], [1.93, 4.93, 18.0], [4.03, 6.91, 18.0], [2.29, 0.76, 18.0], [0.97, 11.08, 19.68], [5.36, 4.93, 19.68], [3.16, 11.86, 19.83], [3.16, 5.71, 19.83], [3.16, 9.32, 19.83], [3.16, 3.18, 19.83], [1.05, 8.99, 19.83], [5.27, 2.84, 19.83], [1.15, 6.91, 19.99], [5.18, 0.76, 19.99], [2.02, 0.76, 21.5], [4.31, 6.91, 21.5], [2.11, 2.84, 21.65], [4.22, 8.99, 21.65], [0.0, 5.71, 21.66], [0.0, 11.86, 21.66], [0.0, 3.18, 21.66], [0.0, 9.32, 21.66], [2.2, 4.93, 21.81], [4.13, 11.08, 21.81], [3.16, 0.03, 23.41], [3.16, 6.18, 23.41], [1.06, 8.99, 23.47], [5.26, 2.85, 23.49], [3.16, 8.59, 23.47], [3.15, 2.44, 23.48], [1.23, 11.09, 23.46], [5.11, 4.94, 23.47], [0.87, 6.91, 23.43], [5.46, 0.78, 23.44], [4.18, 11.1, 25.02], [2.15, 4.94, 25.01], [6.31, 11.87, 25.23], [0.03, 5.72, 25.24], [6.31, 9.3, 25.28], [6.28, 3.15, 25.36], [4.22, 8.95, 25.3], [2.07, 2.81, 25.29], [4.32, 6.85, 25.39], [2.03, 0.71, 25.43], [5.09, 0.73, 26.97], [1.32, 6.93, 26.79], [5.14, 2.86, 27.19], [1.1, 8.99, 27.1], [3.21, 5.61, 26.86], [3.16, 11.73, 26.88], [3.16, 3.34, 26.95], [3.12, 9.46, 26.95], [5.41, 5.03, 27.3], [0.93, 11.11, 27.16], [4.24, 10.18, 50.52], [2.49, 8.46, 50.44], [5.98, 5.75, 50.43], [1.07, 4.02, 48.94], [4.23, 7.1, 48.91], [5.81, 8.65, 47.41], [2.66, 5.55, 47.41], [4.23, 4.02, 45.94], [1.07, 7.1, 45.94], [2.65, 8.64, 44.46], [5.81, 5.56, 44.46], [1.07, 10.17, 42.97], [4.23, 7.1, 42.97], [5.81, 8.64, 41.49], [2.65, 5.56, 41.49], [4.23, 10.17, 40.01], [1.07, 7.1, 40.01], [2.65, 8.64, 38.53], [5.81, 5.56, 38.53], [1.07, 4.02, 37.05], [4.23, 7.1, 37.05], [5.81, 8.64, 35.56], [2.65, 5.56, 35.56], [4.23, 10.17, 34.08], [1.07, 7.1, 34.08], [2.66, 8.63, 32.61], [5.77, 5.62, 32.56], [1.05, 10.01, 31.03], [4.16, 7.16, 31.02], [5.77, 8.69, 29.34], [2.63, 5.45, 29.73], [0.29, 6.21, 28.7], [4.24, 4.03, 50.52], [2.49, 2.31, 50.44], [5.98, 11.9, 50.43], [1.07, 10.17, 48.94], [4.23, 0.95, 48.91], [5.81, 2.5, 47.41], [2.66, 11.7, 47.41], [4.23, 10.17, 45.94], [1.07, 0.95, 45.94], [2.65, 2.49, 44.46], [5.81, 11.71, 44.46], [1.07, 4.02, 42.97], [4.23, 0.95, 42.97], [5.81, 2.49, 41.49], [2.65, 11.71, 41.49], [4.23, 4.02, 40.01], [1.07, 0.95, 40.01], [2.65, 2.49, 38.53], [5.81, 11.71, 38.53], [1.07, 10.17, 37.05], [4.23, 0.95, 37.05], [5.81, 2.49, 35.56], [2.65, 11.71, 35.56], [4.23, 4.02, 34.08], [1.07, 0.95, 34.08], [2.65, 2.49, 32.69], [5.86, 11.65, 32.58], [1.08, 3.98, 31.24], [4.17, 0.92, 31.24], [5.79, 2.47, 29.75], [2.67, 11.71, 29.77], [0.32, 0.25, 28.66]], "relaxed_positions_A": [[6.29, 0.13, 7.34], [0.04, 6.28, 7.34], [4.5, 9.04, 7.25], [1.83, 2.89, 7.25], [0.22, 8.54, 7.09], [6.11, 2.39, 7.09], [4.56, 11.05, 7.08], [1.76, 4.9, 7.08], [4.18, 7.03, 7.23], [2.15, 0.88, 7.23], [0.98, 11.14, 8.78], [5.35, 4.99, 8.78], [3.15, 11.88, 8.86], [3.17, 5.74, 8.85], [3.19, 9.4, 8.93], [3.13, 3.25, 8.93], [1.13, 9.02, 8.89], [5.19, 2.87, 8.89], [1.17, 6.9, 9.13], [5.15, 0.75, 9.13], [2.02, 0.76, 10.58], [4.3, 6.91, 10.58], [2.09, 2.85, 10.74], [4.24, 9.0, 10.74], [6.32, 5.7, 10.77], [6.32, 11.85, 10.77], [6.3, 3.18, 10.69], [0.02, 9.33, 10.69], [2.18, 4.95, 10.88], [4.14, 11.1, 10.89], [3.16, 0.02, 12.53], [3.16, 6.17, 12.53], [1.05, 8.99, 12.53], [5.27, 2.84, 12.53], [3.16, 8.61, 12.53], [3.16, 2.46, 12.53], [1.23, 11.08, 12.53], [5.09, 4.93, 12.53], [0.87, 6.91, 12.53], [5.45, 0.76, 12.53], [4.13, 11.08, 14.2], [2.2, 4.93, 14.2], [6.32, 11.86, 14.35], [6.32, 5.71, 14.35], [6.32, 9.32, 14.35], [6.32, 3.18, 14.35], [4.22, 8.99, 14.35], [2.11, 2.84, 14.35], [4.31, 6.91, 14.51], [2.02, 0.76, 14.51], [5.18, 0.76, 16.02], [1.15, 6.91, 16.02], [5.27, 2.84, 16.18], [1.05, 8.99, 16.18], [3.16, 5.71, 16.18], [3.16, 11.86, 16.18], [3.16, 3.18, 16.18], [3.16, 9.32, 16.18], [5.36, 4.93, 16.33], [0.97, 11.08, 16.33], [6.32, 0.02, 18.0], [6.32, 6.17, 18.0], [4.21, 8.99, 18.0], [2.11, 2.84, 18.0], [6.32, 8.61, 18.0], [6.32, 2.46, 18.0], [4.39, 11.08, 18.0], [1.93, 4.93, 18.0], [4.03, 6.91, 18.0], [2.29, 0.76, 18.0], [0.97, 11.08, 19.68], [5.36, 4.93, 19.68], [3.16, 11.86, 19.83], [3.16, 5.71, 19.83], [3.16, 9.32, 19.83], [3.16, 3.18, 19.83], [1.05, 8.99, 19.83], [5.27, 2.84, 19.83], [1.15, 6.91, 19.99], [5.18, 0.76, 19.99], [2.02, 0.76, 21.5], [4.31, 6.91, 21.5], [2.11, 2.84, 21.65], [4.22, 8.99, 21.65], [0.0, 5.71, 21.66], [0.0, 11.86, 21.66], [0.0, 3.18, 21.66], [0.0, 9.32, 21.66], [2.2, 4.93, 21.81], [4.13, 11.08, 21.81], [3.16, 0.05, 23.45], [3.16, 6.19, 23.44], [1.06, 8.99, 23.5], [5.26, 2.85, 23.52], [3.17, 8.61, 23.48], [3.14, 2.46, 23.49], [1.23, 11.09, 23.49], [5.1, 4.93, 23.49], [0.86, 6.92, 23.47], [5.46, 0.79, 23.47], [4.18, 11.09, 25.07], [2.16, 4.93, 25.07], [6.31, 11.87, 25.29], [0.02, 5.72, 25.3], [6.33, 9.31, 25.32], [6.27, 3.16, 25.41], [4.23, 8.96, 25.33], [2.07, 2.82, 25.34], [4.32, 6.86, 25.44], [2.04, 0.72, 25.48], [5.12, 0.74, 27.05], [1.29, 6.94, 26.88], [5.15, 2.86, 27.26], [1.09, 9.0, 27.17], [3.21, 5.63, 26.95], [3.17, 11.75, 26.96], [3.17, 3.33, 27.0], [3.11, 9.45, 26.98], [5.42, 5.02, 27.39], [0.92, 11.1, 27.25], [4.23, 10.18, 50.62], [2.48, 8.47, 50.54], [5.97, 5.75, 50.53], [1.06, 4.03, 49.04], [4.22, 7.11, 49.01], [5.8, 8.66, 47.51], [2.64, 5.55, 47.51], [4.22, 4.03, 46.04], [1.06, 7.11, 46.04], [2.64, 8.64, 44.56], [5.8, 5.57, 44.56], [1.06, 10.18, 43.08], [4.22, 7.11, 43.08], [5.8, 8.64, 41.59], [2.64, 5.57, 41.59], [4.22, 10.18, 40.11], [1.06, 7.11, 40.11], [2.64, 8.64, 38.63], [5.8, 5.57, 38.63], [1.06, 4.03, 37.15], [4.22, 7.11, 37.15], [5.8, 8.64, 35.67], [2.64, 5.57, 35.67], [4.22, 10.18, 34.18], [1.06, 7.11, 34.18], [2.65, 8.63, 32.71], [5.76, 5.62, 32.66], [1.04, 10.01, 31.14], [4.15, 7.16, 31.13], [5.77, 8.67, 29.45], [2.62, 5.45, 29.83], [0.29, 6.19, 28.79], [4.23, 4.03, 50.62], [2.48, 2.32, 50.54], [5.97, 11.9, 50.53], [1.06, 10.18, 49.04], [4.22, 0.96, 49.01], [5.8, 2.51, 47.51], [2.64, 11.7, 47.51], [4.22, 10.18, 46.04], [1.06, 0.96, 46.04], [2.64, 2.49, 44.56], [5.8, 11.72, 44.56], [1.06, 4.03, 43.08], [4.22, 0.96, 43.08], [5.8, 2.49, 41.59], [2.64, 11.72, 41.59], [4.22, 4.03, 40.11], [1.06, 0.96, 40.11], [2.64, 2.49, 38.63], [5.8, 11.72, 38.63], [1.06, 10.18, 37.15], [4.22, 0.96, 37.15], [5.8, 2.49, 35.67], [2.64, 11.72, 35.67], [4.22, 4.03, 34.18], [1.06, 0.96, 34.18], [2.64, 2.49, 32.79], [5.85, 11.65, 32.68], [1.06, 3.98, 31.35], [4.16, 0.92, 31.34], [5.79, 2.47, 29.84], [2.66, 11.7, 29.87], [0.31, 0.24, 28.77]], "largest_force_eV_per_A": 0.008}, "notes_on_the_results": {"warnings": ["CdSe's bare levels, and so the dipole, are those of its partly filled plane, and may be far from a real surface's. So may the line-up, where the crystals hardly bond.", "The joined cell has rearranged, moving an atom of Cd in CdSe by 1.3 Å, and another search could end elsewhere.", "Alone, the slab of CdSe has rearranged, moving an atom of Cd by 1.4 Å. Its bare levels are that slab's, and the work is measured against it."]}, "run_times": ["structure search with the learned potential PET-MAD and D3 (184 atoms): 502 s on 16 vCPUs (AMD EPYC).", "r²SCAN+rVV10 potentials and edges of a bulk crystal in our DFT code (30 atoms): 11 s on 16 vCPUs (AMD EPYC).", "HSE06 band edges of a bulk crystal in our DFT code (30 atoms): 59 s on 60 vCPUs (AMD EPYC).", "r²SCAN+rVV10 potentials and edges of a bulk crystal in our DFT code (2 atoms): 6 s on 16 vCPUs (Intel Xeon).", "HSE06 band edges of a bulk crystal in our DFT code (2 atoms): 11 s on 16 vCPUs (Intel Xeon).", "r²SCAN+rVV10 relaxation of a slab in our DFT code, 7 runs (120 to 184 atoms): 865 to 19,344 s each on 16 vCPUs (AMD EPYC, Intel Xeon).", "r²SCAN+rVV10 single point of a slab in our DFT code, 6 runs (120 to 184 atoms): 268 to 5,268 s each on 16 vCPUs (Intel Xeon).", "r²SCAN+rVV10 relaxation of a slab in our DFT code (64 atoms): 81 s on 16 vCPUs (Intel Xeon).", "r²SCAN+rVV10 single point of a slab in our DFT code (64 atoms): 69 s on 16 vCPUs (Intel Xeon)."]}